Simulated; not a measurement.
{"formula": "K5SrTaP4", "space_group": "Cc", "property": "orbital make-up of the electronic states", "method": {"name": "r²SCAN+rVV10, with Löwdin's projections of the states", "program": "our DFT code", "known_error": "In our tests on 61 crystals, our DFT code and VASP agreed within 0.05 eV on a centre and 1 point on a share nine times in ten, but another choice of orbitals often changes a share by 10 to 60% of itself, and typically moves a centre by 0.1 eV, or by 0.3 for an early metal's d and 0.7 for a metal's p."}, "notes": ["Our DFT code projects the states on free atoms' orbitals, made orthogonal by Löwdin's method, and our own script averages over energy, so counts and shares are approximate.", "A shell's centre is the mean energy of the middle 80% of its filled states, over all its element's atoms, and its marks are the means around their 10% and 90% points. Its count includes its share of the bonds, so a formally empty shell has one too.", "Energies are from the valence-band top, and states are counted down to −17 eV. A shell may have gaps between its marks, so its centre is a mean and needn't be a level. Weight in a distant band can pull a mark far out, and the centre too.", "The shares of the highest filled and the lowest empty state are means over any states that are degenerate with them. Those within 0.3 eV can differ, since a flatter band nearby can outweigh that state.", "The empty d shell of Sr is projected on for the shares, and not for the counts.", "The d shell of Sr is wide enough to take in part of the neighbours' states, so its weight in the filled states can be too high.", "These states are calculated without spin–orbit coupling, which would split Ta 5d.", "The remaining notes are on the crystal's structure and ground state.", "The gap in r²SCAN+rVV10 is typically 20 to 30% too narrow, by our tests."], "caution": "Some of these results are doubtful; see the notes after them.", "values": {"filled_shells": {"K 3p": {"electrons_per_atom": 6.0, "centre_eV": -14.19, "lower_mark_eV": -14.5, "upper_mark_eV": -13.8}, "Ta 5d": {"electrons_per_atom": 3.9, "centre_eV": null, "lower_mark_eV": null, "upper_mark_eV": -1.3}, "P 3p": {"electrons_per_atom": 4.5, "centre_eV": -1.12, "lower_mark_eV": -2.2, "upper_mark_eV": -0.1}}, "shares_within_0.3_eV_of_the_valence_band_top_percent": {"P 3p": 89, "Sr 4d": 4, "Ta 5d": 1, "the rest": 7}, "shares_within_0.3_eV_of_the_conduction_band_bottom_percent": {"Ta 5d": 18, "P 3p": 5, "Sr 4d": 5, "the rest": 72}, "shares_of_the_highest_filled_state_percent": {"P 3p": 92, "Sr 4d": 3, "the rest": 4}, "shares_of_the_lowest_empty_state_percent": {"Ta 5d": 18, "Sr 4d": 3, "P 3p": 3, "the rest": 77}}, "structure": {"cell": {"a": 10.016, "b": 17.534, "c": 7.698, "beta": 92.92}, "sites": [["K", "4a", 0, 0.0295, 0], ["K", "4a", 0.0072, 0.3616, 0.3182], ["K", "4a", 0.229, 0.4294, 0.7775], ["K", "4a", 0.291, 0.0688, 0.3408], ["K", "4a", 0.2965, 0.2653, 0.4977], ["Sr", "4a", 0.2033, 0.2353, 0.005], ["Ta", "4a", 0.004, 0.1691, 0.6061], ["P", "4a", -0.0014, 0.2982, 0.7127], ["P", "4a", 0.0156, 0.1731, 0.2959], ["P", "4a", 0.1978, 0.1061, 0.7318], ["P", "4a", 0.3004, 0.3932, 0.1793]], "relaxed_in": "r²SCAN+rVV10", "starting_structure": "a guess, made by putting other elements into another crystal's structure, and relaxing or resizing it with learned potentials"}, "ground_state": {"method": "r²SCAN+rVV10", "program": "our DFT code", "energy_above_hull_meV_per_atom": 0, "magnetic_order": "none"}, "notes_on_the_results": {"notes": ["Part of Ta 5d lies far down, among the s bands, which pull its lower mark down to −6.1 eV, and can pull its centre too, which comes out at −1.86 eV, so neither is given as a value.", "The highest energy at which K 3p holds most of the states is −13.74 eV, and the next band begins 4.35 eV above that.", "The rest of the states lies in shells that aren't named, such as most elements' outer s, or in no orbital, as between the atoms. At the conduction-band bottom it is so large that the named shells are a poor description. Most metals' empty p shells aren't projected on, so their neighbours' counts and shares take in part of that weight."]}, "run_times": {"this_property": ["Our DFT code, r²SCAN+rVV10 single point with density of states, 2 runs (22 atoms, 36 k-points, 392-point k-mesh for the density of states): 99 s to 5.9 min each on 16 vCPUs.", "Of these, the runs added for the analysis of the shells (methods run: r²SCAN+rVV10) used 95 vCPU-minutes.", "Of these, the runs added for the analysis of the band edges (methods run: r²SCAN+rVV10) used 26 vCPU-minutes.", "A calculation may also rest on runs that weren't added for it."]}}